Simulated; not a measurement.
{"formula": "PtAu2Ga6", "space_group": "Immm", "property": "orbital make-up of the electronic states", "method": {"name": "r²SCAN, with Löwdin's projections of the states", "program": "our DFT code", "known_error": "In our tests on 61 crystals, our DFT code and VASP agreed within 0.05 eV on a centre and 1 point on a share nine times in ten, but another choice of orbitals often changes a share by 10 to 60% of itself, and typically moves a centre by 0.1 eV, or by 0.3 for an early metal's d and 0.7 for a metal's p."}, "notes": ["Our DFT code projects the states on free atoms' orbitals, made orthogonal by Löwdin's method, and our own script averages over energy, so counts and shares are approximate.", "A shell's centre is the mean energy of the middle 80% of its filled states, over all its element's atoms, and its marks are the means around their 10% and 90% points. Its count includes its share of the bonds, so a formally empty shell has one too.", "Energies are from the Fermi level, and states are counted down to −12 eV, or −17 for Ga 4s and Ga 4p. A shell may have gaps between its marks, so its centre is a mean and needn't be a level. Weight in a distant band can pull a mark far out, and the centre too.", "Densities of states are of both spins, and are converged to about 5%, except beside narrow peaks and in dips. Those at the Fermi level are averaged over about 0.1 eV, so beside a steep edge they take in its tail.", "The rest of the states lies in shells that aren't named, such as most elements' outer s, or in no orbital, as between the atoms. Most metals' empty p shells aren't projected on, so their neighbours' counts and shares take in part of that weight.", "These states are calculated without spin–orbit coupling, which would split Au 5d and Pt 5d."], "values": {"filled_shells": {"Pt 5d": {"electrons_per_atom": 8.9, "centre_eV": -4.11, "lower_mark_eV": -6.0, "upper_mark_eV": -2.3}, "Au 5d": {"electrons_per_atom": 9.5, "centre_eV": -5.7, "lower_mark_eV": -7.1, "upper_mark_eV": -4.2}, "Ga 4s": {"electrons_per_atom": 1.2, "centre_eV": -6.45, "lower_mark_eV": -9.8, "upper_mark_eV": -1.3}, "Ga 4p": {"electrons_per_atom": 2.0, "centre_eV": -3.97, "lower_mark_eV": -8.5, "upper_mark_eV": -0.6}}, "states_at_the_fermi_level_per_eV_per_atom": 0.38, "mean_states_per_eV_per_atom_in_ranges_from_the_fermi_level": {"−1.5 to 0 eV": 0.37, "−0.3 to 0 eV": 0.36, "0 to 0.3 eV": 0.3, "0 to 1.5 eV": 0.27}, "shares_at_the_fermi_level_percent": {"Ga 4p": 55, "Ga 4s": 27, "Pt 5d": 7, "Au 5d": 5, "the rest": 6}, "states_at_the_fermi_level_per_eV_per_atom_of_its_element": {"Pt 5d": 0.22, "Au 5d": 0.083, "Ga 4s": 0.15, "Ga 4p": 0.31}}, "structure": {"cell": {"a": 4.266, "b": 6.052, "c": 12.805}, "sites": [["Pt", "2a", 0, 0, 0], ["Au", "4i", 0, 0, 0.3337], ["Ga", "4h", 0, 0.2603, 0.5], ["Ga", "8l", 0, 0.245, 0.1629]], "relaxed_in": "r²SCAN", "starting_structure": "a guess, made by putting other elements into another crystal's structure, and relaxing or resizing it with learned potentials"}, "ground_state": {"method": "r²SCAN", "program": "our DFT code", "energy_above_hull_meV_per_atom": 0, "magnetic_order": "none"}, "notes_on_the_results": {"notes": ["Within 1.5 eV of the Fermi level the density of states, per eV and atom and averaged over about 0.1 eV, is highest (0.42) at −1.25 eV. Within 1.5 eV of the Fermi level it is lowest (0.23) at +1.25 eV."]}, "run_times": {"this_property": ["Our DFT code, r²SCAN single point with density of states (9 atoms, 9×9×9 k-mesh, 16×16×16 k-mesh for the density of states): 43 s on 16 vCPUs (AMD EPYC)."]}}